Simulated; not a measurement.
{"formula": "La8Sb3P3", "space_group": "C2", "property": "orbital make-up of the electronic states", "method": {"name": "r²SCAN+rVV10, with Löwdin's projections of the states", "program": "our DFT code", "known_error": "In our tests on 61 crystals, our DFT code and VASP agreed within 0.05 eV on a centre and 1 point on a share nine times in ten, but another choice of orbitals often changes a share by 10 to 60% of itself, and typically moves a centre by 0.1 eV, or by 0.3 for an early metal's d and 0.7 for a metal's p."}, "notes": ["Our DFT code projects the states on free atoms' orbitals, made orthogonal by Löwdin's method, and our own script averages over energy, so counts and shares are approximate.", "A shell's centre is the mean energy of the middle 80% of its filled states, over all its element's atoms, and its marks are the means around their 10% and 90% points. Its count includes its share of the bonds, so a formally empty shell has one too.", "Energies are from the Fermi level, and states are counted down to −12 eV, or −17 for La 5d, Sb 5s, Sb 5p and P 3p. A shell may have gaps between its marks, so its centre is a mean and needn't be a level. Weight in a distant band can pull a mark far out, and the centre too.", "Densities of states are of both spins, and are converged to about 5%, except beside narrow peaks and in dips. Those at the Fermi level are averaged over about 0.1 eV, so beside a steep edge they take in its tail.", "The rest of the states lies in shells that aren't named, such as most elements' outer s, or in no orbital, as between the atoms. Most metals' empty p shells aren't projected on, so their neighbours' counts and shares take in part of that weight.", "The d shell of La is wide enough to take in part of the neighbours' states, so its weight in the filled states and at the Fermi level can be too high.", "The f shell of La is empty in the free atom, so its count is mixed in from other states, and its weight in the filled states and at the Fermi level depends much on the projection.", "These states are calculated without spin–orbit coupling, which would split Sb 5p."], "caution": "The crystal's structure or ground state is in some doubt; see the notes after the results.", "structure": {"cell": {"a": 13.15, "b": 9.295, "c": 9.302, "beta": 133.96}, "sites": [["La", "4c", 0.0759, 0, 0.4011], ["La", "4c", 0.0814, 0.6163, 0.2769], ["La", "4c", 0.161, 0.3748, 0.7135], ["La", "4c", 0.1916, 0.228, 0.1386], ["Sb", "2a", 0, 0.9195, 0], ["Sb", "4c", 0.2437, 0.5548, 0.1098], ["P", "2b", 0, 0.6887, 0.5], ["P", "4c", 0.128, 0.3053, 0.3737]], "relaxed_in": "r²SCAN+rVV10", "starting_structure": "a guess, made by putting other elements into another crystal's structure, and relaxing or resizing it with learned potentials"}, "values": {"filled_shells": {"La 5d": {"electrons_per_atom": 2.2, "centre_eV": null, "lower_mark_eV": null, "upper_mark_eV": -0.2}, "La 4f": {"electrons_per_atom": 0.2, "centre_eV": -1.78, "lower_mark_eV": -4.5, "upper_mark_eV": -0.1}, "Sb 5s": {"electrons_per_atom": 1.4, "centre_eV": -9.24, "lower_mark_eV": -9.4, "upper_mark_eV": -8.9}, "Sb 5p": {"electrons_per_atom": 3.6, "centre_eV": -2.49, "lower_mark_eV": -3.6, "upper_mark_eV": -1.6}, "P 3p": {"electrons_per_atom": 3.7, "centre_eV": -2.71, "lower_mark_eV": -3.6, "upper_mark_eV": -1.9}}, "states_at_the_fermi_level_per_eV_per_atom": 0.83, "mean_states_per_eV_per_atom_in_ranges_from_the_fermi_level": {"−1.5 to 0 eV": 0.32, "−0.3 to 0 eV": 0.88, "0 to 0.3 eV": 0.71, "0 to 1.5 eV": 0.95}, "shares_at_the_fermi_level_percent": {"La 5d": 80, "La 4f": 8, "Sb 5p": 4, "P 3p": 3, "the rest": 6}, "states_at_the_fermi_level_per_eV_per_atom_of_its_element": {"La 5d": 1.16, "La 4f": 0.11, "Sb 5s": 0.008, "Sb 5p": 0.14, "P 3p": 0.12}}, "ground_state": {"method": "r²SCAN+rVV10", "program": "our DFT code", "energy_above_hull_meV_per_atom": 61, "magnetic_order": "ferromagnetic", "kind_of_order_is_decided_in_this_method": false}, "notes_on_the_results": {"notes": ["Part of La 5d lies far down, among the s bands, which pull its lower mark down to −6.8 eV, and can pull its centre too, which comes out at −2.20 eV, so neither is given as a value.", "Within 1.5 eV of the Fermi level the density of states, per eV and atom and averaged over about 0.1 eV, is highest (1.90) at the upper end of that range. Unaveraged, it is under 0.002, as in a gap or a very light band, from about −1.17 to −0.87 eV.", "The remaining notes are on the crystal's structure and ground state.", "The magnetic order is undecided, since a rougher run with opposed spins, which are slight within the atomic spheres, ended near or below parallel spins and wasn't followed up. DFT often gives a metal weak moments that the real one lacks, so this one's may not be real."]}, "run_times": {"this_property": ["Our DFT code, r²SCAN+rVV10 single point with density of states (14 atoms, 6×6×6 k-mesh, 10×10×10 k-mesh for the density of states, spin-polarised): 19 min on 16 vCPUs (Intel Xeon)."]}}